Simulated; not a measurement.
{"reaction": "WF6 + SiCl(OSiH3)3 → WClF5 + SiF(OSiH3)3", "site": "SiCl(OSiH3)3 stands for a chloride. The surface is silica.", "what": "Exchange. It breaks W–F and Si–Cl, and makes W–Cl and Si–F.", "about": "In area-selective deposition, unwanted growth often starts at a few sites or flaws of the surface that should stay bare. This is one first reaction at such a site, of a precursor, a fragment of one, an inhibitor, a co-reactant or a by-product. The second reactant is a small molecule that stands for one site of a surface, and its other groups only cap the bonds that would go on into the solid. It's free in the gas, so it lacks the solid's stiffness, crowding and neighbouring sites, and a cap that bends round and binds can set a value or a trend. Each molecule is taken as a monomer, though some dimerise, as many of Al's do. The entropies and rates are those of two free molecules, so they don't give a chance of sticking to a surface. The reaction was listed by rule, so the same pair may react faster in another way, and its molecules may never have been made. A complex may be held by a cap, and needn't be the lowest. Formulas show which atoms were joined at the start, and no multiple bonds.", "method": {"program": "PySCF 2.15.1, in Gaussian basis sets with density fitting. Elements beyond Kr have scalar-relativistic core potentials, and lighter ones no relativity.", "search": "The learned potential OrbMol-v2 searched each molecule's shapes, conformers and spins. It sought the path from random guesses with the bonds half made, and by drawing the free molecules together, and followed each saddle down on both sides. Isomers of one complex are taken to interconvert freely.", "structures": "The lowest few forms of each molecule and the lowest path's saddles were relaxed in ωB97X-D3(BJ), in def2-TZVP with def2-SVP on C and H. So were that path's intermediates, and the reactants' complex and the deepest one where the potential binds them by over 34 kJ/mol, in one whole spin. That functional also gave the harmonic vibrations (by finite differences), the dipoles, the Mayer bond orders and the Hirshfeld charges, whose free atoms are spherical, spin-restricted Hartree–Fock ones.", "energies": "Single points on those structures in def2-TZVPD, with no counterpoise correction. ωB97M-V is the main method, and each molecule has the spin that is lowest in it. Open shells are unrestricted, and so is a singlet saddle, pair's complex or molecule with a partly filled d shell, where ωB97X-D3(BJ) finds that lower. Those states were tested for stability only in that functional, from which the others start. The d⁰ molecules of Cr, Ru and Os were tested too, unless a doubt says otherwise, but are taken as open shells only where all four functionals prefer that by 8 kJ/mol or more, since exact exchange favours it. Other singlet molecules are restricted and untested. r²SCAN has no exact exchange, and usually puts barriers too low. Spin–orbit coupling is left out, but for the levels of free O, OH and halogen atoms, which are from separate first-order PBE0 runs in our DFT code.", "CCSD(T)": "On restricted Hartree–Fock orbitals with a frozen core, in def2-TZVPP, plus MP2's change on going to def2-QZVPP. It isn't extrapolated to a complete basis. Transition metals' outer s and p shells, and the d shells of Ga to Br and In to I, are correlated in these valence bases with no counterpoise correction, which overbinds their saddles and complexes (by up to 26 kJ/mol, or 39%, in a few tests in MP2).", "thermal_terms": "Ideal gases at 1 bar, of rigid rotors with unscaled harmonic vibrations, each in one conformer. The entropy of modes under about 100 cm⁻¹ is damped by Grimme's formula. All the methods share these terms.", "rates": "Transition-state theory from the free reactants over each saddle, with Eckart's tunnelling. That is in series with their meeting, as hard spheres 5 Å across, and with the products' parting, by detailed balance with such a meeting (or for a single product, with its falling apart at kT/h). They're forward rates, in the limit of high pressure, with any complex in a steady state. An error of 10 kJ/mol changes one eightfold at 300 °C. The shared entropies' error can be tenfold too, and isn't in the spread."}, "known_errors": ["Against measurements on small molecules, ωB97M-V missed three of our five marks. Its reaction enthalpies are off by 7 kJ/mol on average (8%) in 27 cases with no transition metal, which passed, and by 20 (24%) in 14 with one, which missed. Its 16 rates of abstraction are off threefold on average, which passed. Its 12 other rates are off twentyfold, and their changes between like cases by 106%, which missed. The worst are its only two of transition metals: Ti(NMe2)4 with NH3 is ten million times too slow, for no known reason, and Fe(CO)4 with H2, which changes spin, 20,000 times too fast. Its 20 activation energies are off by 7 kJ/mol (42%), which missed. In that order CCSD(T), which lacks that Ti case, is off by 6%, 16%, elevenfold, eightfold and 21%. Four more cases have no calculated rate. Nearly all the rates are of silanes and germanes, and none is of Mo, W, Ru, Rh or Ir, nor of an exchange between centres, a silylation, an addition to an oxo or a transfer of O.", "In 47 random cases with a rate, most of them small, a separate search from other random starts gave one over ten times higher in 1 (2%), by 300,000 times, and over ten times lower in 2.", "DFT refines only the potential's lowest saddle for a stage, unless that fails. ", "No site's model was checked against a measurement on a surface. So a small difference between two sites may be chance."], "molecules": {"WF6": {"spin": "singlet", "reacting_bonds": ["W–F 1.84 Å, order 1.09"], "charges_e": ["W +0.99"], "dipole_D": 0.0, "symmetry_number": 24}, "SiCl(OSiH3)3": {"spin": "singlet", "reacting_bonds": ["Si–Cl 2.06 Å, order 1.12"], "charges_e": ["Si +0.57"], "dipole_D": 0.12, "symmetry_number": 3}, "WClF5": {"spin": "singlet", "reacting_bonds": ["W–Cl 2.26 Å, order 1.21"], "charges_e": ["W +0.91"], "dipole_D": 0.76, "symmetry_number": 4}, "SiF(OSiH3)3": {"spin": "singlet", "reacting_bonds": ["Si–F 1.58 Å, order 1.22"], "charges_e": ["Si +0.63"], "dipole_D": 2.32, "symmetry_number": 3}}, "reaction_enthalpy_at_298_K_kJ_mol": {"ωB97M-V": -8.5, "PW6B95-D3(BJ)": -18.5, "PBE0-D3(BJ)": -13.0, "r²SCAN-D4": -13.7, "CCSD(T)": -17.2, "range": "10.0 kJ/mol, 71% of their mean size", "signs": "agree"}, "of_which_zero_point_kJ_mol": 1.3, "reaction_entropy_at_298_K_J_mol_K": 5.3, "ωB97M-V_reaction_free_energy_at_1_bar_kJ_mol": {"100 °C": -10.8, "200 °C": -11.9, "300 °C": -13.1, "400 °C": -14.3}, "paths": [{"whole_spin": "singlet", "tries": 200, "path": "The lowest found. A lower one may exist.", "stages": [{"saddle_between": "the reactants' complex and the products' complex, by descents on the potential, whose saddle is like this one", "imaginary_mode_cm-1": "107i", "enthalpy_over_the_free_reactants_at_298_K_kJ_mol": {"ωB97M-V": 116.4, "PW6B95-D3(BJ)": 109.3, "PBE0-D3(BJ)": 121.4, "r²SCAN-D4": 113.9, "range": "12.1 kJ/mol, 10% of their mean size", "signs": "agree"}, "of_which_zero_point_kJ_mol": 5.4, "entropy_at_298_K_J_mol_K": -199.6, "parting": ["W–F 2.13 Å, order 0.41", "Si–Cl 2.37 Å, order 0.56"], "forming": ["W–Cl 2.48 Å, order 0.70", "Si–F 1.81 Å, order 0.59"], "charge_on_the_first_reactants_atoms_e": -0.01, "structure_Å": "W 0.00 0.00 0.00; F 1.25 -0.34 1.31; F 1.55 0.79 -0.64; F -0.65 1.71 0.17; F -1.99 -0.37 -0.66; F 0.19 -1.73 -0.56; F -1.06 -0.38 1.47; Si -3.89 0.54 -4.80; H -3.39 0.78 -6.17; H -4.40 1.80 -4.22; H -4.97 -0.48 -4.83; O -2.60 -0.02 -3.92; Si -2.54 -0.57 -2.38; Cl -0.35 0.35 -2.43; O -2.21 -2.15 -2.42; Si -1.62 -3.15 -3.60; H -1.46 -4.49 -2.99; H -0.32 -2.64 -4.08; H -2.58 -3.21 -4.73; O -4.04 -0.18 -1.89; Si -4.94 -0.21 -0.50; H -4.55 0.92 0.37; H -4.73 -1.49 0.21; H -6.35 -0.08 -0.91"}]}], "rates": {"°C": [100, 200, 300, 400], "log10_rate_constant_cm3_per_molecule_and_s": {"ωB97M-V": [-33.2, -29.5, -27.1, -25.4], "PW6B95-D3(BJ)": [-32.2, -28.7, -26.5, -24.9], "PBE0-D3(BJ)": [-33.8, -30.1, -27.6, -25.8], "r²SCAN-D4": [-32.8, -29.2, -26.9, -25.2], "range": [1.6, 1.4, 1.1, 0.9]}, "ωB97M-V_log10_chance_per_collision": [-23.5, -19.9, -17.5, -15.8], "ωB97M-V_limited_at_300_°C_by": "a saddle", "ωB97M-V_tunnelling_factor_at_the_highest_saddle": [1.0, 1.0, 1.0, 1.0]}, "run_times": ["search over shapes, conformers and spins, with the learned potential OrbMol-v2, 4 runs (7 to 17 atoms): 21 to 50 s each on 4 vCPUs (AMD EPYC, Intel Xeon).", "ωB97X-D3(BJ) relaxations and vibrations, and single points in four functionals, in PySCF, 2 runs (7 atoms): 278 to 458 s each on 8 vCPUs (AMD EPYC).", "ωB97X-D3(BJ) relaxations and vibrations, and single points in four functionals, in PySCF, 2 runs (17 atoms): 846 to 857 s each on 16 vCPUs (AMD EPYC).", "search for a reaction's path, with the learned potential OrbMol-v2, 2 runs (24 atoms): 1,324 to 1,540 s each on 16 vCPUs (AMD EPYC).", "ωB97X-D3(BJ) saddle search and vibrations, and single points in four functionals, in PySCF (24 atoms): 4,416 s on 32 vCPUs (AMD EPYC).", "CCSD(T) in a triple-zeta basis, and MP2 in that and a quadruple-zeta one, in PySCF, 2 runs (7 atoms): 630 to 880 s each on 16 vCPUs (AMD EPYC).", "CCSD(T) in a triple-zeta basis, and MP2 in that and a quadruple-zeta one, in PySCF, 2 runs (17 atoms): 2,468 to 2,596 s each on 32 vCPUs (AMD EPYC)."]}